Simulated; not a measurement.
{"formula": "Fr8Sb2Te", "space_group": "Immm", "property": "orbital make-up of the electronic states", "method": {"name": "r²SCAN+rVV10, with Löwdin's projections of the states", "program": "our DFT code", "known_error": "In our tests on 61 crystals, our DFT code and VASP agreed within 0.05 eV on a centre and 1 point on a share nine times in ten, but another choice of orbitals often changes a share by 10 to 60% of itself, and typically moves a centre by 0.1 eV, or by 0.3 for an early metal's d and 0.7 for a metal's p."}, "notes": ["Our DFT code projects the states on free atoms' orbitals, made orthogonal by Löwdin's method, and our own script averages over energy, so counts and shares are approximate.", "A shell's centre is the mean energy of the middle 80% of its filled states, over all its element's atoms, and its marks are the means around their 10% and 90% points. Its count includes its share of the bonds, so a formally empty shell has one too.", "Energies are from the valence-band top, and states are counted down to −17 eV. A shell may have gaps between its marks, so its centre is a mean and needn't be a level. Weight in a distant band can pull a mark far out, and the centre too.", "The shares of the highest filled and the lowest empty state are means over any states that are degenerate with them. Those within 0.3 eV can differ, since a flatter band nearby can outweigh that state.", "These states are calculated without spin–orbit coupling, which would split Sb 5p and Te 5p.", "The remaining notes are on the crystal's structure and ground state.", "Nearly all the compounds of Fr from which the hull is built are copies of like elements' compounds, so a missing competing phase is likelier than usual.", "Without spin–orbit coupling, a narrow gap in r²SCAN+rVV10 of a compound of Sb, Te, Hg or Tl can be too wide as well as too narrow."], "caution": "Some of these results are doubtful; see the notes after them.", "values": {"filled_shells": {"Sb 5s": {"electrons_per_atom": 1.8, "centre_eV": -7.11, "lower_mark_eV": -8.4, "upper_mark_eV": -7.0}, "Sb 5p": {"electrons_per_atom": 4.7, "centre_eV": -0.37, "lower_mark_eV": -0.8, "upper_mark_eV": -0.1}, "Te 5s": {"electrons_per_atom": 1.9, "centre_eV": -10.45, "lower_mark_eV": -10.7, "upper_mark_eV": -8.9}, "Te 5p": {"electrons_per_atom": 5.3, "centre_eV": -1.86, "lower_mark_eV": -2.0, "upper_mark_eV": -1.6}}, "shares_within_0.3_eV_of_the_valence_band_top_percent": {"Sb 5p": 85, "Te 5p": 1, "the rest": 14}, "shares_within_0.3_eV_of_the_conduction_band_bottom_percent": {"Sb 5p": 10, "Sb 5s": 10, "Te 5s": 4, "Te 5p": 1, "the rest": 75}, "shares_of_the_highest_filled_state_percent": {"Sb 5p": 91, "the rest": 9}, "shares_of_the_lowest_empty_state_percent": {"Sb 5s": 12, "Te 5s": 5, "Sb 5p": 3, "the rest": 80}}, "structure": {"cell": {"a": 6.417, "b": 9.394, "c": 19.251}, "sites": [["Fr", "4g", 0, 0.2763, 0], ["Fr", "4i", 0, 0, 0.1745], ["Fr", "8l", 0, 0.2314, 0.3483], ["Sb", "4j", 0.5, 0, 0.3174], ["Te", "2b", 0, 0.5, 0.5]], "relaxed_in": "r²SCAN+rVV10", "starting_structure": "a guess, made by putting other elements into another crystal's structure, with its cell estimated from like compounds, by learned potentials and a fit to DFT's volumes"}, "ground_state": {"method": "r²SCAN+rVV10", "program": "our DFT code", "energy_above_hull_meV_per_atom": 0, "magnetic_order": "none"}, "notes_on_the_results": {"notes": ["The rest of the states lies in shells that aren't named, such as most elements' outer s, or in no orbital, as between the atoms. At the conduction-band bottom it is so large that the named shells are a poor description. Most metals' empty p shells aren't projected on, so their neighbours' counts and shares take in part of that weight."]}, "run_times": {"this_property": ["Our DFT code, r²SCAN+rVV10 single point with density of states (11 atoms, 5×5×5 k-mesh, 9×9×9 k-mesh for the density of states): 50 s on 16 vCPUs (AMD EPYC)."]}}